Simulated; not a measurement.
{"formula": "Mn5Sb2", "space_group": "Ibam", "property": "magnetic ground state among collinear orders", "method": {"name": "r²SCAN", "program": "dft", "known_error": "On metals of V to Ni other than oxides and halides in our tests, it told rightly whether a magnet has a net moment or is an antiferromagnet in 82 of 96, made strong magnets' net moments 14% too large on average, and gave moments to 13 of 22 that have no magnetic order. Its competing phases and elements may have used any of our builds. Put on one zero, their energies agreed within 0.13 meV per atom in nine of ten, but about one magnetic run in fifty ended in another state."}, "notes": ["The moments are spins alone, and a site's is that within a sphere whose radius is about 0.4 of its atom's shortest bond.", "A label such as Mn1 counts that element's sites, in the structure's order.", "The values with spin–orbit coupling rest on a further run, with no atom moved and the spins started along c. All the others leave it out.", "Moments that are too large can reverse the polarisation's sign, as they do in iron.", "In our tests r²SCAN made most magnetic metals' net moments too large, a few by over half. A weak moment can be several times too large, and even a large one may not be real.", "r²SCAN's large moments on Mn made several metals' volumes over 5% too large in our tests."], "caution": "Some of these results are doubtful; see the notes after them.", "values": {"magnetic_order": "ferrimagnetic", "kind_of_order_is_decided_in_this_method": true, "net_moment_μB_per_formula_unit": 1.26, "magnetisation_T": 0.13, "site_moments_μB": {"Mn1": 3.2, "Mn2": 3.3, "Mn3": -4.1, "Sb": -0.04}, "spin_polarisation_at_fermi_level_percent": -54, "with_spin_orbit": {"sizes_of_spin_moments_μB": {"Mn": {"from": 3.18, "to": 4.1}}, "net_spin_moment_μB_per_formula_unit": 1.22}, "without_it_on_the_same_k_points": {"sizes_of_spin_moments_μB": {"Mn": {"from": 3.18, "to": 4.1}}, "net_spin_moment_μB_per_formula_unit": 1.22}, "list_of_orders": [{"order": "the ground state's order (spins opposed in none of the Mn1–Mn2 pairs at 2.73 Å and all of the Mn2–Mn3 pairs at 2.76 Å)", "energy_meV_per_magnetic_atom": -146}, {"order": "spins opposed in half of the Mn1–Mn2 pairs at 2.73 Å and none of the Mn2–Mn3 pairs at 2.76 Å", "energy_meV_per_magnetic_atom": -73}, {"order": "spins opposed in all of the Mn1–Mn2 pairs at 2.73 Å and half of the Mn2–Mn3 pairs at 2.76 Å", "energy_meV_per_magnetic_atom": -57}, {"order": "parallel spins", "energy_meV_per_magnetic_atom": 0}]}, "structure": {"cell": {"a": 6.727, "b": 12.129, "c": 5.749}, "sites": [["Mn", "4a", 0, 0, 0.25], ["Mn", "8g", 0, 0.2252, 0.25], ["Mn", "8j", 0.2137, 0.387, 0], ["Sb", "8j", 0.2131, 0.6194, 0]], "relaxed_in": "r²SCAN", "starting_structure": "a guess, made by putting other elements into another crystal's structure, and relaxing or resizing it with learned potentials"}, "ground_state": {"method": "r²SCAN", "program": "dft", "energy_above_hull_meV_per_atom": 53}, "notes_on_the_results": {"notes": ["By their coarse meshes of k-points, the list's energies can be several meV off.", "The polarisation is averaged over about 0.1 eV, and is negative since it favours the minority spin.", "Spins are parallel out to 2.73 Å, and opposed in all of the Mn2–Mn3 pairs at 2.76 Å and in all of the Mn1–Mn3 pairs at 2.77 Å.", "This is the lowest state found from 89 collinear starts. The list's distances and energies, per Mn, are from rougher runs with fewer k-points, on one structure close to the final one. With the two compared states relaxed and with the full k-points, this state lies 116 meV per Mn below parallel spins. The list leaves out further states, from −54 up."]}}